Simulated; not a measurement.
{"series": "Guests on sites of As at the intrinsic stacking fault on (1 1 1) in zinc-blende AlAs", "what_changes": "the guest", "about": "These values are gathered from the members' own records, and the series may have further members that aren't given here. A pair of members is compared in the methods that have both. The methods disagree on it if two put it in opposite orders, each by more than any stated margin, and it's otherwise too close to tell if one is within that margin. Signs are counted likewise. A percentage is null where the mean size is within the margin. Agreement between methods doesn't show that they're right.", "quantities": [{"quantity": "the segregation energy on the site nearest the fault's middle, in eV", "methods_and_checks": [{"for": ["a vacancy of As, at a charge of +1", "O on a site of As, at a charge of +1", "S on a site of As, at a charge of +1", "Se on a site of As, at a charge of +1", "Te on a site of As, at a charge of +1"], "about": "Each energy is against a site far from the fault, and is negative where the fault binds the guest. The fault is polar: in r²SCAN an electron's potential energy steps by +0.049 eV across it, as the height rises towards the cation face. So a positive guest lies 0.049 eV higher anywhere below the fault, until free carriers screen the step. Its energies are shifted to count from the crystal on the other side, with the repeated cell's own field taken out. Every method takes r²SCAN's step, so they agree more than they otherwise would. r²SCAN relaxed a member in our DFT code, with plane waves and PAW, and any other functional is a single point on that structure, scaled to its own volume but for HSE06 and TASK. No segregation energy has been checked against a measurement."}, {"for": ["C on a site of As, at a charge of −1", "Si on a site of As, at a charge of −1", "Ge on a site of As, at a charge of −1", "Sn on a site of As, at a charge of −1"], "about": "Each energy is against a site far from the fault, and is negative where the fault binds the guest. The fault is polar: in r²SCAN an electron's potential energy steps by +0.049 eV across it, as the height rises towards the cation face. So a negative guest lies 0.049 eV higher anywhere above the fault, until free carriers screen the step. Its energies are shifted to count from the crystal on the other side, with the repeated cell's own field taken out. Every method takes r²SCAN's step, so they agree more than they otherwise would. r²SCAN relaxed a member in our DFT code, with plane waves and PAW, and any other functional is a single point on that structure, scaled to its own volume but for HSE06 and TASK. No segregation energy has been checked against a measurement."}, {"for": ["N on a site of As, neutral", "P on a site of As, neutral", "Sb on a site of As, neutral", "Bi on a site of As, neutral"], "about": "Each energy is against a site far from the fault, and is negative where the fault binds the guest. r²SCAN relaxed a member in our DFT code, with plane waves and PAW, and any other functional is a single point on that structure, scaled to its own volume but for HSE06 and TASK. No segregation energy has been checked against a measurement."}], "members": [{"member": "a vacancy of As, at a charge of +1", "r2SCAN": -0.004, "HSE06": -0.01, "PBEsol": -0.007}, {"member": "C on a site of As, at a charge of −1", "r2SCAN": 0.047, "HSE06": 0.035, "PBEsol": 0.037}, {"member": "N on a site of As, neutral", "r2SCAN": 0.007, "HSE06": -0.008, "PBEsol": -0.007}, {"member": "O on a site of As, at a charge of +1", "r2SCAN": -0.012, "HSE06": -0.019, "PBEsol": -0.013}, {"member": "Si on a site of As, at a charge of −1", "r2SCAN": 0.024, "HSE06": 0.022, "PBEsol": 0.023}, {"member": "P on a site of As, neutral", "r2SCAN": 0.005, "HSE06": 0.004, "PBEsol": 0.004}, {"member": "S on a site of As, at a charge of +1", "r2SCAN": 0.026, "HSE06": 0.027, "PBEsol": 0.026, "r2SCAN in VASP": 0.026}, {"member": "Ge on a site of As, at a charge of −1", "r2SCAN": 0.02, "HSE06": 0.018, "PBEsol": 0.019}, {"member": "Se on a site of As, at a charge of +1", "r2SCAN": 0.023, "HSE06": 0.026, "PBEsol": 0.025}, {"member": "Sn on a site of As, at a charge of −1", "r2SCAN": -0.005, "HSE06": -0.004, "PBEsol": -0.004}, {"member": "Sb on a site of As, neutral", "r2SCAN": -0.017, "HSE06": -0.014, "PBEsol": -0.015}, {"member": "Te on a site of As, at a charge of +1", "r2SCAN": 0.013, "HSE06": 0.019, "PBEsol": 0.017}, {"member": "Bi on a site of As, neutral", "r2SCAN": -0.025, "HSE06": -0.021, "PBEsol": -0.022}], "agreement": {"margin": 0.01, "all methods": {"on_each_member's_sign": {"agree": 9, "disagree": 0, "too_close_to_tell": 4}, "on_each_pair's_order": {"agree": 49, "disagree": 0, "too_close_to_tell": 29}}, "HSE06 against r2SCAN": {"on_each_member's_sign": {"agree": 9, "disagree": 0, "too_close_to_tell": 4}, "on_each_pair's_order": {"agree": 50, "disagree": 0, "too_close_to_tell": 28}, "mean_difference": -0.00208, "mean_absolute_difference_as_percent_of_the_mean_size": 27.6, "mean_absolute_difference_in_changes_between_members_as_percent_of_their_mean_size": 30.3}, "PBEsol against r2SCAN": {"on_each_member's_sign": {"agree": 9, "disagree": 0, "too_close_to_tell": 4}, "on_each_pair's_order": {"agree": 52, "disagree": 0, "too_close_to_tell": 26}, "mean_difference": -0.00146, "mean_absolute_difference_as_percent_of_the_mean_size": 18.9, "mean_absolute_difference_in_changes_between_members_as_percent_of_their_mean_size": 22.2}}}, {"quantity": "the segregation energy on the next site, 2.9 Å from the fault's middle, in eV", "methods_and_checks": [{"for": ["a vacancy of As, at a charge of +1", "O on a site of As, at a charge of +1", "S on a site of As, at a charge of +1", "Se on a site of As, at a charge of +1", "Te on a site of As, at a charge of +1"], "about": "Each energy is against a site far from the fault, and is negative where the fault binds the guest. The fault is polar: in r²SCAN an electron's potential energy steps by +0.049 eV across it, as the height rises towards the cation face. So a positive guest lies 0.049 eV higher anywhere below the fault, until free carriers screen the step. Its energies are shifted to count from the crystal on the other side, with the repeated cell's own field taken out. Every method takes r²SCAN's step, so they agree more than they otherwise would. r²SCAN relaxed a member in our DFT code, with plane waves and PAW, and any other functional is a single point on that structure, scaled to its own volume but for HSE06 and TASK. No segregation energy has been checked against a measurement."}, {"for": ["C on a site of As, at a charge of −1", "Si on a site of As, at a charge of −1", "Ge on a site of As, at a charge of −1", "Sn on a site of As, at a charge of −1"], "about": "Each energy is against a site far from the fault, and is negative where the fault binds the guest. The fault is polar: in r²SCAN an electron's potential energy steps by +0.049 eV across it, as the height rises towards the cation face. So a negative guest lies 0.049 eV higher anywhere above the fault, until free carriers screen the step. Its energies are shifted to count from the crystal on the other side, with the repeated cell's own field taken out. Every method takes r²SCAN's step, so they agree more than they otherwise would. r²SCAN relaxed a member in our DFT code, with plane waves and PAW, and any other functional is a single point on that structure, scaled to its own volume but for HSE06 and TASK. No segregation energy has been checked against a measurement."}, {"for": ["N on a site of As, neutral", "P on a site of As, neutral", "Sb on a site of As, neutral", "Bi on a site of As, neutral"], "about": "Each energy is against a site far from the fault, and is negative where the fault binds the guest. r²SCAN relaxed a member in our DFT code, with plane waves and PAW, and any other functional is a single point on that structure, scaled to its own volume but for HSE06 and TASK. No segregation energy has been checked against a measurement."}], "members": [{"member": "a vacancy of As, at a charge of +1", "r2SCAN": 0.012, "HSE06": 0.001, "PBEsol": 0.006}, {"member": "C on a site of As, at a charge of −1", "r2SCAN": 0.051, "HSE06": 0.043, "PBEsol": 0.043}, {"member": "N on a site of As, neutral", "r2SCAN": -0.004, "HSE06": -0.018, "PBEsol": -0.016}, {"member": "O on a site of As, at a charge of +1", "r2SCAN": -0.041, "HSE06": -0.05, "PBEsol": -0.044}, {"member": "Si on a site of As, at a charge of −1", "r2SCAN": 0.047, "HSE06": 0.047, "PBEsol": 0.046}, {"member": "P on a site of As, neutral", "r2SCAN": 0.004, "HSE06": 0.003, "PBEsol": 0.003}, {"member": "S on a site of As, at a charge of +1", "r2SCAN": 0.004, "HSE06": 0.002, "PBEsol": 0.003, "r2SCAN in VASP": 0.005}, {"member": "Ge on a site of As, at a charge of −1", "r2SCAN": 0.043, "HSE06": 0.043, "PBEsol": 0.042}, {"member": "Se on a site of As, at a charge of +1", "r2SCAN": 0.001, "HSE06": 0.001, "PBEsol": 0.002}, {"member": "Sn on a site of As, at a charge of −1", "r2SCAN": 0.027, "HSE06": 0.03, "PBEsol": 0.028}, {"member": "Sb on a site of As, neutral", "r2SCAN": -0.011, "HSE06": -0.008, "PBEsol": -0.009}, {"member": "Te on a site of As, at a charge of +1", "r2SCAN": -0.008, "HSE06": -0.005, "PBEsol": -0.005}, {"member": "Bi on a site of As, neutral", "r2SCAN": -0.018, "HSE06": -0.015, "PBEsol": -0.016}], "agreement": {"margin": 0.01, "all methods": {"on_each_member's_sign": {"agree": 6, "disagree": 0, "too_close_to_tell": 7}, "on_each_pair's_order": {"agree": 53, "disagree": 0, "too_close_to_tell": 25}}, "HSE06 against r2SCAN": {"on_each_member's_sign": {"agree": 6, "disagree": 0, "too_close_to_tell": 7}, "on_each_pair's_order": {"agree": 53, "disagree": 0, "too_close_to_tell": 25}, "mean_difference": -0.00254, "mean_absolute_difference_as_percent_of_the_mean_size": 21.0, "mean_absolute_difference_in_changes_between_members_as_percent_of_their_mean_size": 20.9}, "PBEsol against r2SCAN": {"on_each_member's_sign": {"agree": 6, "disagree": 0, "too_close_to_tell": 7}, "on_each_pair's_order": {"agree": 57, "disagree": 0, "too_close_to_tell": 21}, "mean_difference": -0.00185, "mean_absolute_difference_as_percent_of_the_mean_size": 15.5, "mean_absolute_difference_in_changes_between_members_as_percent_of_their_mean_size": 15.2}}}]}